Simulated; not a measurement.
{"material": "I4/mmm K₂MgH₄(001) on I4₁/a SrZnF₄(001)", "family": "junctions of semiconductors and insulators", "design": {"substrate": "SrZnF4", "film": "K2MgH4", "fit": 1}, "method": "One abrupt interface between two stoichiometric slabs in vacuum, at 0 K, with the film strained to the substrate. Indices are on the axes of each space group's standard setting. Each crystal was relaxed beforehand in r²SCAN+rVV10 in VASP. The learned potential PET-MAD ranked its faces and endings, and with D3 chose the arrangement, and but for magnetic metals and some other magnets set the film's thinning and inner displacements and each slab's far face, which DFT holds as they are. r²SCAN+rVV10 in our DFT code (PAW, 480 eV, dipole correction) relaxed up to 6 Å on each side of the interface, and the same atoms of each slab alone, for up to three pairs of endings. The values are those of the pair with the highest work of separation less the cost of its two cuts, which is the potential's less what the bare slabs gain in DFT. Band edges are those of the unstrained bulk crystals in HSE06, plus any spin–orbit shift from r²SCAN in VASP, lined up by the atoms' potentials in each slab's middle, and followed to the interface along any field there.", "check_against_measurements": {"summary": "The valence offsets were compared with published measurements on 103 pairs, whatever face was measured, and the conduction offsets on 40, many of them derived from measured gaps. They were 0.91 and 0.93 eV off (root mean square). Half of the valence offsets were within 0.38 eV, but 19 missed by over 1 eV, and the worst by 3.9 eV. Sorted afterwards, those with a face that is said to be made neutral by a partly filled plane, or with a warning of a field, did no better than predicting no change, and those with a gap of over 6 eV were about 1.2 eV off. The work and the dipole are unchecked. About a fifth of the library was added after this comparison: most of its magnets, ordered alloys and semimetals, every crystal of over 24 atoms, and those with Pr, Nd or a noble gas.", "properties": {"valence offset": {"bar": "missed, with a mean error in a change of 0.92 eV, against a bar of 0.35 and 1.76 for predicting no change", "least_change_taken_as_resolved": "0.95 eV"}, "conduction offset": {"bar": "missed, with a mean error in a change of 0.70 eV, against a bar of 0.35 and 1.42 for predicting no change", "least_change_taken_as_resolved": "0.95 eV"}}}, "known_limit": "Our DFT code often warns that a k-mesh, which is shifted off Γ, lacks the crystal's symmetry. For 107 bulk crystals with that warning, the HSE06 gaps were within 0.1 eV of VASP's. Its effect on the slabs is untested.", "warnings": ["Nothing tests how far the two crystals would react in time, or whether this interface could be grown. Other faces, endings or oxygen contents can give very different values."], "substrate": {"formula": "SrZnF4", "space_group": "I4_1/a", "lattice_lengths_A": [5.427, 5.427, 11.55], "face": "(001)", "cells_in_the_ending": 1, "outer_planes_before_relaxing": "F₂, SrZn at 1.0 Å, F₂ at 2.0 Å, F₂ at 2.9 Å", "on_the_relaxed_bare_face": "each element's outermost atom lies at a depth of 0.0 Å for F, 0.9 Å for Zn and 1.0 Å for Sr", "hse06_gap_eV": 7.66, "r2scan_rvv10_gap_without_spin_orbit_coupling_eV": 5.89, "spin_orbit_coupling_included": true, "bare_ionisation_energy_eV": 10.04, "bare_electron_affinity_eV": 2.39}, "film": {"formula": "K2MgH4", "space_group": "I4/mmm", "lattice_lengths_A": [3.986, 3.986, 13.451], "face": "(001)", "cells_in_the_ending": 1, "outer_planes_before_relaxing": "KH, MgH₂ at 2.0 Å", "on_the_relaxed_bare_face": "each element's outermost atom lies at a depth of 0.0 Å for H, 0.0 Å for K and 2.0 Å for Mg", "note": "The lattice lengths are the unstrained crystal's, and the bare levels the strained film's.", "hse06_gap_eV": 4.6, "r2scan_rvv10_gap_without_spin_orbit_coupling_eV": 4.06, "spin_orbit_coupling_included": false, "bare_ionisation_energy_eV": 4.05, "bare_electron_affinity_eV": -0.55}, "fit": "2 cells of K₂MgH₄(001) on 1 of SrZnF₄(001), with [110] along [100], in 29.4 Å² and 84 atoms; the film is strained by −3.7% and −3.7% in the plane and +1.7% along its normal", "values": {"valence_offset_eV": 4.73, "conduction_offset_eV": 1.67, "work_of_separation_J_per_m2": 0.48, "shortest_distance_across_A": 2.56, "interface_dipole_eV": -1.26, "alignment": "staggered (type II), with the lower conduction edge in SrZnF₄ and the higher valence edge in K₂MgH₄"}, "standard_errors": {}, "definitions": {"valence_offset_eV": "The film's valence edge less the substrate's.", "conduction_offset_eV": "The film's conduction edge less the substrate's.", "work_of_separation_J_per_m2": "The energy to part the interface into two relaxed slabs, with the film still strained.", "shortest_distance_across_A": "The shortest distance between an atom of the substrate and one of the film.", "interface_dipole_eV": "How far joining raises the film's levels against the substrate's, from where a common vacuum level puts them."}, "search": ["the learned potential PET-MAD, with D3's dispersion, relaxed 32 placings, and has a work of separation of 0.68 J/m² for this one", "SrZnF₄ ends, before relaxing and in one cell of its face, in F₂, SrZn at 1.0 Å, F₂ at 2.0 Å, F₂ at 2.9 Å", "K₂MgH₄ ends, before relaxing and in one cell of its face, in KH, MgH₂ at 2.0 Å"], "other_endings": [], "bonding": "shortest distance across 2.56 Å (K–F, the film's atom first); contacts within 1.17 times their covalent radii and 0.7 Å of both atoms' shortest: K–F 10.2 per nm² at 2.56–2.80 Å", "structure": {"cell_A": [[5.427, 0.0, 0.0], [0.0, 5.427, 0.0], [0.0, 0.0, 53.76]], "symbols": "F F Sr Zn F F F F Sr Zn F F F F Sr Zn F F F F Sr Zn F F F F Sr Zn F F F F Sr Zn F F F F Sr Zn F F H K Mg H H K H H K Mg H H K H H K Mg H H K H H K Mg H H K H H K Mg H H K H H K Mg H H K H", "substrate_atoms": 42, "positions_from_the_learned_potential_A": [[1.06, 4.15, 7.44], [4.37, 1.28, 7.44], [2.71, 2.71, 8.39], [5.43, 5.43, 8.34], [4.06, 4.49, 9.35], [1.38, 0.93, 9.34], [1.4, 3.59, 10.31], [4.04, 1.83, 10.31], [2.71, 5.42, 11.27], [5.43, 2.71, 11.28], [4.53, 4.09, 12.27], [0.9, 1.33, 12.27], [3.62, 1.35, 13.17], [1.8, 4.08, 13.17], [0.0, 0.0, 14.17], [2.71, 2.71, 14.17], [1.35, 1.8, 15.17], [4.08, 3.62, 15.17], [4.08, 0.91, 16.06], [1.35, 4.52, 16.06], [0.0, 2.71, 17.06], [2.71, 0.0, 17.06], [1.8, 1.37, 18.06], [3.62, 4.06, 18.06], [0.91, 4.06, 18.94], [4.52, 1.37, 18.94], [2.71, 2.71, 19.95], [0.0, 0.0, 19.95], [4.06, 4.52, 20.95], [1.37, 0.91, 20.95], [1.43, 3.61, 21.9], [4.04, 1.8, 21.86], [2.72, 0.01, 22.84], [5.43, 2.72, 22.77], [4.6, 4.13, 23.79], [0.93, 1.42, 23.86], [3.64, 1.32, 24.78], [1.9, 4.2, 24.94], [0.01, 0.04, 25.69], [2.76, 2.71, 25.77], [1.51, 1.62, 26.7], [4.24, 3.59, 26.57], [5.42, 0.12, 46.32], [5.43, 2.84, 46.32], [0.0, 0.13, 44.32], [4.07, 4.2, 44.3], [1.36, 4.2, 44.3], [5.43, 2.84, 42.33], [0.0, 0.13, 42.29], [0.0, 2.84, 39.54], [0.0, 0.13, 39.52], [0.0, 2.84, 37.51], [1.36, 4.2, 37.51], [4.07, 4.2, 37.52], [0.0, 0.13, 35.51], [0.0, 2.85, 35.48], [0.0, 0.12, 32.77], [5.42, 2.83, 32.66], [5.42, 0.11, 30.71], [4.08, 4.19, 30.79], [1.34, 4.19, 30.76], [0.02, 2.79, 28.7], [5.39, 0.08, 28.62], [2.71, 2.84, 46.32], [2.71, 0.13, 46.32], [2.71, 2.84, 44.32], [1.36, 1.48, 44.3], [4.07, 1.49, 44.3], [2.71, 0.13, 42.33], [2.72, 2.84, 42.29], [2.72, 0.13, 39.54], [2.72, 2.85, 39.52], [2.72, 0.13, 37.51], [4.07, 1.49, 37.51], [1.36, 1.49, 37.52], [2.72, 2.85, 35.51], [2.72, 0.13, 35.48], [2.71, 2.83, 32.76], [2.71, 0.12, 32.67], [2.72, 2.84, 30.7], [1.35, 1.46, 30.75], [4.08, 1.46, 30.75], [2.69, 0.13, 28.66], [2.72, 2.87, 28.81]], "relaxed_positions_A": [[1.06, 4.15, 7.44], [4.37, 1.28, 7.44], [2.71, 2.71, 8.39], [5.43, 5.43, 8.34], [4.06, 4.49, 9.35], [1.38, 0.93, 9.34], [1.4, 3.59, 10.31], [4.04, 1.83, 10.31], [2.71, 5.42, 11.27], [5.43, 2.71, 11.28], [4.53, 4.09, 12.27], [0.9, 1.33, 12.27], [3.62, 1.35, 13.17], [1.8, 4.08, 13.17], [0.0, 0.0, 14.17], [2.71, 2.71, 14.17], [1.35, 1.8, 15.17], [4.08, 3.62, 15.17], [4.08, 0.91, 16.06], [1.35, 4.52, 16.06], [0.0, 2.71, 17.06], [2.71, 0.0, 17.06], [1.8, 1.37, 18.06], [3.62, 4.06, 18.06], [0.91, 4.06, 18.94], [4.52, 1.37, 18.94], [2.71, 2.71, 19.95], [0.0, 0.0, 19.95], [4.06, 4.52, 20.95], [1.37, 0.91, 20.95], [1.41, 3.61, 21.86], [4.05, 1.8, 21.83], [2.71, 0.01, 22.87], [5.42, 2.72, 22.8], [4.63, 4.19, 23.74], [0.92, 1.39, 23.82], [3.65, 1.36, 24.74], [1.93, 4.2, 24.96], [0.0, 0.06, 25.71], [2.79, 2.72, 25.84], [1.54, 1.58, 26.67], [4.38, 3.51, 26.48], [5.42, 0.12, 46.33], [5.43, 2.84, 46.33], [-0.0, 0.13, 44.33], [4.07, 4.2, 44.31], [1.36, 4.2, 44.31], [5.42, 2.84, 42.35], [0.0, 0.13, 42.3], [0.0, 2.84, 39.56], [0.0, 0.13, 39.53], [0.0, 2.84, 37.53], [1.36, 4.2, 37.53], [4.07, 4.2, 37.53], [0.0, 0.13, 35.52], [0.0, 2.84, 35.5], [0.0, 0.13, 32.73], [5.43, 2.84, 32.69], [5.42, 0.12, 30.71], [4.08, 4.2, 30.72], [1.35, 4.2, 30.69], [0.04, 2.8, 28.69], [5.37, 0.09, 28.51], [2.71, 2.84, 46.33], [2.71, 0.13, 46.33], [2.71, 2.84, 44.33], [1.36, 1.48, 44.31], [4.07, 1.49, 44.31], [2.71, 0.13, 42.35], [2.71, 2.84, 42.3], [2.72, 0.13, 39.56], [2.72, 2.84, 39.53], [2.72, 0.13, 37.53], [4.07, 1.49, 37.53], [1.36, 1.49, 37.53], [2.72, 2.85, 35.52], [2.72, 0.13, 35.5], [2.71, 2.83, 32.71], [2.71, 0.13, 32.69], [2.72, 2.85, 30.68], [1.36, 1.47, 30.67], [4.08, 1.47, 30.68], [2.69, 0.15, 28.67], [2.73, 2.9, 28.71]], "largest_force_eV_per_A": 0.041}, "run_times": ["structure search with the learned potential PET-MAD and D3 (84 atoms): 165 s on 16 vCPUs (AMD EPYC).", "r²SCAN+rVV10 potentials and edges of a bulk crystal in our DFT code, 2 runs (7 to 12 atoms): 5 to 11 s each on 16 vCPUs (AMD EPYC, Intel Xeon).", "HSE06 band edges of a bulk crystal in our DFT code, 2 runs (7 to 12 atoms): 7 to 19 s each on 16 vCPUs (AMD EPYC).", "r²SCAN+rVV10 relaxation of a slab in our DFT code, 3 runs (42 to 84 atoms): 35 to 313 s each on 16 vCPUs (Intel Xeon).", "r²SCAN+rVV10 single point of a slab in our DFT code, 3 runs (42 to 84 atoms): 17 to 78 s each on 16 vCPUs (Intel Xeon)."]}